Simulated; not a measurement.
{"material": "Fm-3m TiC(100) on Pnma BaCeO₃(010)", "family": "metals on semiconductors and insulators", "design": {"substrate": "BaCeO3", "film": "TiC", "fit": 1}, "method": "One abrupt interface between two stoichiometric slabs in vacuum, at 0 K, with the film strained to the substrate. Indices are on the axes of each space group's standard setting. Each crystal was relaxed beforehand in r²SCAN+rVV10 in VASP. The learned potential PET-MAD ranked its faces and endings, and with D3 chose the arrangement, and but for magnetic metals and some other magnets set the film's thinning and inner displacements and each slab's far face, which DFT holds as they are. r²SCAN+rVV10 in our DFT code (PAW, 480 eV, dipole correction) relaxed up to 6 Å on each side of the interface, and the same atoms of each slab alone, for up to three pairs of endings. The values are those of the pair with the highest work of separation less the cost of its two cuts, which is the potential's less what the bare slabs gain in DFT. Band edges are those of the unstrained bulk crystals in HSE06, plus any spin–orbit shift from r²SCAN in VASP, lined up by the atoms' potentials in each slab's middle, and followed to the interface along any field there.", "check_against_measurements": {"summary": "The barriers were compared with published measurements on 249 pairs, whatever face was measured and with a pair's two barriers related by its measured gap, and were 0.45 eV off for electrons and 0.53 for holes (root mean square), with the largest misses on wide gaps. Their differences between two substrates under one metal beat predicting none, though for electrons only narrowly without the gaps of over 5 eV, but those between two metals on one substrate didn't: they were 0.44 eV off against 0.38, though 70% of those measured at 0.2 eV or more had the right sign. The works were compared with those of 62 pairs, mostly from liquid drops on ceramics or glass and then raised by 28% (the median by which the solid metals' calculated surface energies exceed their liquids' measured surface tensions), and were 0.76 J/m² too high on average, most of all on nitrides, SiC and diamond, and their differences were worse than predicting none (1.04 against 0.54 J/m²). The dipole is unchecked. Where two metals' barriers were calculated to differ by 0.65 eV or more, the measured difference was typically a third of that, so a ranking of metals is the calculation's, and may not hold in real contacts. The 25 electron barriers that were calculated at 0.6 eV or less, with 1.5 eV or more for holes, were 0.5 eV too low on average. About a fifth of the library was added after this comparison: most of its magnets, ordered alloys and semimetals, every crystal of over 24 atoms, and those with Pr, Nd or a noble gas. Eleven electron barriers with those metals, seven of them Cr's, were then 0.77 eV off, or 0.43 without Cr on BN, which was 2.2 eV too low. Three more were stopped unfinished.", "properties": {"electron barrier": {"bar": "missed, with an error in a change of substrate of 0.63 eV, against a bar of 0.40 and 1.31 for predicting no change", "least_change_taken_as_resolved": "0.65 eV"}, "hole barrier": {"bar": "missed, with an error in a change of substrate of 0.80 eV, against a bar of 0.40 and 1.71 for predicting no change", "least_change_taken_as_resolved": "0.8 eV"}}, "failed": {"a barrier's change between two metals on one substrate": "an error of 0.44 eV, against a bar of 0.40 and 0.38 for predicting no change", "work of separation": "an error in a change of 1.04 J/m², against a bar of 0.45 and 0.54 for predicting no change"}}, "warnings": ["Nothing tests how far the two crystals would react in time, or whether this interface could be grown. Other faces, endings or oxygen contents can give very different values."], "caution": "Some of these results are doubtful; see the notes after them.", "substrate": {"formula": "BaCeO3", "space_group": "Pnma", "lattice_lengths_A": [6.209, 8.765, 6.233], "face": "(010)", "cells_in_the_ending": 1, "outer_planes_before_relaxing": "O₂, Ce₂ at 0.4 Å, O₂ at 0.7 Å, Ba₂O₂ at 2.6 Å", "on_the_relaxed_bare_face": "each element's outermost atom lies at a depth of 0.0 Å for O, 0.1 Å for Ce and 2.1 Å for Ba", "hse06_gap_eV": 3.9, "r2scan_rvv10_gap_without_spin_orbit_coupling_eV": 2.53, "spin_orbit_coupling_included": true, "bare_ionisation_energy_eV": 4.86, "bare_electron_affinity_eV": 0.96}, "film": {"formula": "TiC", "space_group": "Fm-3m", "lattice_lengths_A": [4.326, 4.326, 4.326], "face": "(100)", "cells_in_the_ending": 1, "outer_planes_before_relaxing": "TiC, TiC at 2.2 Å", "on_the_relaxed_bare_face": "each element's outermost atom lies at a depth of 0.0 Å for C and 0.1 Å for Ti", "note": "The lattice lengths are the unstrained crystal's, and the bare levels the strained film's.", "bare_work_function_eV": 4.65}, "fit": "4 cells of TiC(100) on 1 of BaCeO₃(010), with [01-1] along [100], in 38.7 Å² and 98 atoms; the film is strained by +1.9% and +1.5% in the plane and −0.6% along its normal", "values": {"electron_barrier_eV": 1.34, "hole_barrier_eV": 2.56, "work_of_separation_J_per_m2": 1.68, "shortest_distance_across_A": 2.02, "interface_dipole_eV": 2.35}, "standard_errors": {}, "definitions": {"electron_barrier_eV": "The substrate's conduction edge less the Fermi level.", "hole_barrier_eV": "The Fermi level less the substrate's valence edge.", "work_of_separation_J_per_m2": "The energy to part the interface into two relaxed slabs, with the film still strained.", "shortest_distance_across_A": "The shortest distance between an atom of the substrate and one of the film.", "interface_dipole_eV": "How far joining raises the film's levels against the substrate's, from where a common vacuum level puts them."}, "search": ["the learned potential PET-MAD, with D3's dispersion, relaxed 32 placings of 2 pairs of endings, and has a work of separation of 2.02 J/m² for this one", "BaCeO₃ ends, before relaxing and in one cell of its face, in O₂, Ce₂ at 0.4 Å, O₂ at 0.7 Å, Ba₂O₂ at 2.6 Å", "TiC ends, before relaxing and in one cell of its face, in TiC, TiC at 2.2 Å"], "other_endings": ["in the same DFT with BaCeO₃ ending in Ba₂O₂, O₂ at 1.8 Å, Ce₂ at 2.2 Å, O₂ at 2.6 Å, which ranks 0.80 J/m² behind: electron barrier 0.98 eV, hole barrier 2.92 eV, dipole +3.08 eV and work of separation 0.90 J/m², with a bare ionisation energy of 4.48 eV for BaCeO₃ and Ti–O nearest across (its joined cell's furthest atom, of O, moved 0.33 Å; less sure, for a field in a slab)"], "bonding": "shortest distance across 2.02 Å (Ti–O, the film's atom first); contacts within 1.17 times their covalent radii and 0.7 Å of both atoms' shortest: Ti–O 5.2 per nm² at 2.02 Å, C–Ce 5.2 per nm² at 2.51 Å", "structure": {"cell_A": [[6.209, 0.0, 0.0], [0.0, 6.233, 0.0], [0.0, 0.0, 46.08]], "symbols": "Ba Ba O O O O Ce Ce O O Ba Ba O O O O Ce Ce O O Ba Ba O O O O Ce Ce O O Ba Ba O O O O Ce Ce O O Ba Ba O O O O Ce Ce O O Ti C Ti C Ti C Ti C Ti C Ti C Ti C Ti C Ti C Ti C Ti C Ti C Ti C Ti C Ti C Ti C Ti C Ti C Ti C Ti C Ti C Ti C Ti C Ti C", "substrate_atoms": 50, "positions_from_the_learned_potential_A": [[5.97, 3.27, 6.62], [2.87, 6.08, 6.62], [3.32, 3.58, 6.57], [0.22, 5.77, 6.57], [4.3, 1.2, 8.33], [1.2, 1.92, 8.33], [6.2, 0.03, 8.67], [3.09, 3.09, 8.67], [1.95, 5.04, 8.94], [5.05, 4.3, 8.93], [0.15, 3.14, 10.93], [3.26, 6.21, 10.93], [2.98, 2.64, 10.89], [6.08, 0.48, 10.89], [4.84, 4.49, 12.73], [1.74, 4.86, 12.73], [3.1, 3.12, 13.1], [0.0, 0.0, 13.1], [1.37, 1.74, 13.48], [4.47, 1.38, 13.48], [6.07, 3.08, 15.3], [2.97, 0.04, 15.3], [3.21, 3.61, 15.3], [0.1, 5.74, 15.3], [4.47, 1.38, 17.11], [1.37, 1.74, 17.11], [0.0, 0.0, 17.49], [3.1, 3.12, 17.49], [1.74, 4.86, 17.86], [4.84, 4.49, 17.86], [0.14, 3.16, 19.68], [3.24, 6.19, 19.68], [3.0, 2.62, 19.68], [6.11, 0.5, 19.68], [4.84, 4.49, 21.5], [1.74, 4.86, 21.5], [3.12, 3.12, 21.88], [0.01, 0.0, 21.88], [1.39, 1.72, 22.29], [4.5, 1.39, 22.29], [6.12, 3.07, 24.11], [3.0, 0.05, 24.11], [3.18, 3.65, 24.07], [0.09, 5.7, 24.07], [4.6, 1.53, 25.82], [1.5, 1.59, 25.84], [6.18, 0.02, 26.22], [3.08, 3.1, 26.22], [1.54, 4.69, 26.66], [4.64, 4.66, 26.66], [6.18, 6.23, 39.41], [4.63, 1.56, 39.51], [4.63, 1.56, 37.34], [6.18, 6.23, 37.35], [6.18, 0.0, 35.21], [4.63, 1.56, 35.21], [4.63, 1.56, 33.06], [6.18, 6.23, 33.06], [6.18, 6.2, 30.93], [4.63, 1.56, 30.92], [4.63, 1.56, 28.9], [6.18, 0.02, 28.72], [3.08, 6.23, 39.41], [1.53, 1.56, 39.51], [1.53, 1.56, 37.34], [3.08, 6.23, 37.35], [3.08, 0.0, 35.21], [1.53, 1.56, 35.21], [1.53, 1.56, 33.06], [3.08, 6.23, 33.06], [3.08, 6.21, 30.92], [1.52, 1.56, 30.92], [1.52, 1.56, 28.9], [3.08, 0.04, 28.8], [6.18, 3.12, 39.41], [4.63, 4.67, 39.51], [4.63, 4.68, 37.34], [6.18, 3.11, 37.35], [6.18, 3.12, 35.21], [4.63, 4.67, 35.21], [4.63, 4.68, 33.07], [6.18, 3.11, 33.06], [6.18, 3.14, 30.92], [4.63, 4.67, 30.9], [4.63, 4.67, 28.7], [6.18, 3.08, 28.8], [3.08, 3.12, 39.41], [1.53, 4.67, 39.51], [1.53, 4.68, 37.34], [3.08, 3.11, 37.35], [3.08, 3.12, 35.21], [1.53, 4.67, 35.21], [1.53, 4.68, 33.07], [3.08, 3.12, 33.06], [3.08, 3.15, 30.94], [1.52, 4.67, 30.9], [1.53, 4.68, 28.7], [3.08, 3.1, 28.72]], "relaxed_positions_A": [[5.97, 3.27, 6.62], [2.87, 6.08, 6.62], [3.32, 3.58, 6.57], [0.22, 5.77, 6.57], [4.3, 1.2, 8.33], [1.2, 1.92, 8.33], [6.2, 0.03, 8.67], [3.09, 3.09, 8.67], [1.95, 5.04, 8.94], [5.05, 4.3, 8.93], [0.15, 3.14, 10.93], [3.26, 6.21, 10.93], [2.98, 2.64, 10.89], [6.08, 0.48, 10.89], [4.84, 4.49, 12.73], [1.74, 4.86, 12.73], [3.1, 3.12, 13.1], [0.0, 0.0, 13.1], [1.37, 1.74, 13.48], [4.47, 1.38, 13.48], [6.07, 3.08, 15.3], [2.97, 0.04, 15.3], [3.21, 3.61, 15.3], [0.1, 5.74, 15.3], [4.47, 1.38, 17.11], [1.37, 1.74, 17.11], [0.0, 0.0, 17.49], [3.1, 3.12, 17.49], [1.74, 4.86, 17.86], [4.84, 4.49, 17.86], [0.14, 3.16, 19.68], [3.24, 6.19, 19.68], [3.0, 2.62, 19.68], [6.11, 0.5, 19.68], [4.84, 4.49, 21.5], [1.74, 4.86, 21.5], [3.11, 3.12, 21.87], [0.01, -0.0, 21.87], [1.39, 1.72, 22.27], [4.49, 1.39, 22.27], [6.11, 3.06, 24.1], [3.0, 0.06, 24.1], [3.17, 3.65, 24.06], [0.07, 5.7, 24.06], [4.6, 1.54, 25.84], [1.5, 1.58, 25.85], [6.16, 0.01, 26.21], [3.06, 3.11, 26.21], [1.52, 4.68, 26.69], [4.63, 4.67, 26.69], [6.17, 6.23, 39.43], [4.62, 1.56, 39.52], [4.62, 1.56, 37.36], [6.17, 6.23, 37.37], [6.17, 0.0, 35.22], [4.62, 1.56, 35.23], [4.62, 1.56, 33.08], [6.17, 6.23, 33.07], [6.17, 6.21, 30.95], [4.62, 1.56, 30.93], [4.62, 1.56, 28.9], [6.17, 0.02, 28.73], [3.07, 6.23, 39.43], [1.52, 1.56, 39.52], [1.52, 1.56, 37.36], [3.07, 6.23, 37.37], [3.07, 0.0, 35.22], [1.52, 1.56, 35.23], [1.52, 1.56, 33.08], [3.07, 6.23, 33.08], [3.07, 6.21, 30.93], [1.52, 1.56, 30.93], [1.52, 1.56, 28.9], [3.07, 0.04, 28.81], [6.17, 3.12, 39.43], [4.62, 4.67, 39.52], [4.62, 4.68, 37.36], [6.17, 3.12, 37.37], [6.17, 3.12, 35.22], [4.62, 4.67, 35.23], [4.62, 4.67, 33.08], [6.17, 3.12, 33.08], [6.17, 3.14, 30.93], [4.62, 4.67, 30.92], [4.62, 4.67, 28.71], [6.17, 3.08, 28.81], [3.07, 3.12, 39.43], [1.52, 4.67, 39.52], [1.52, 4.68, 37.36], [3.07, 3.12, 37.37], [3.07, 3.12, 35.22], [1.52, 4.67, 35.23], [1.52, 4.67, 33.08], [3.07, 3.12, 33.07], [3.07, 3.14, 30.95], [1.52, 4.67, 30.92], [1.52, 4.68, 28.71], [3.07, 3.1, 28.73]], "largest_force_eV_per_A": 0.011}, "notes_on_the_results": {"known_limit": "Against measurements of liquid metals on crystals with a gap, this method's works of separation did worse than predicting no change. They are those of ideal, clean faces, and can be many times the measured ones, above all on diamond, SiC and nitrides. "}, "run_times": ["structure search with the learned potential PET-MAD and D3 (98 atoms): 175 s on 16 vCPUs (Intel Xeon).", "r²SCAN+rVV10 potentials and edges of a bulk crystal in our DFT code (20 atoms): 60 s on 16 vCPUs (Intel Xeon).", "HSE06 band edges of a bulk crystal in our DFT code (20 atoms): 95 s on 60 vCPUs (AMD EPYC).", "r²SCAN+rVV10 relaxation of a slab in our DFT code, 5 runs (50 to 98 atoms): 758 to 5,608 s each on 16 vCPUs (AMD EPYC, Intel Xeon).", "r²SCAN+rVV10 single point of a slab in our DFT code, 4 runs (50 to 98 atoms): 507 to 3,759 s each on 16 vCPUs (Intel Xeon).", "r²SCAN+rVV10 relaxation of a slab in our DFT code (48 atoms): 57 s on 16 vCPUs (Intel Xeon).", "r²SCAN+rVV10 single point of a slab in our DFT code (48 atoms): 55 s on 16 vCPUs (Intel Xeon)."]}